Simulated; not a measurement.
{"formula": "WMoGe4", "space_group": "P4/mmm", "property": "plasma frequency and Fermi velocity", "method": {"name": "r²SCAN", "program": "The DFT code and BoltzTraP2 26.3.1", "known_error": "In our tests on 28 metals, its plasma frequencies missed the measured ones by 13% in the median and were mostly too high, most of all in the magnets Fe and FeSn, at 1.7 and 2.6 times the measured."}, "notes": ["BoltzTraP2 interpolated the bands from 528 irreducible k-points. The sums over the Fermi surface are at 300 K, without spin–orbit coupling. The plasma frequency is Drude's, unscreened. All electrons are taken to have one mean free path λ, which isn't calculated. Correlations that make electrons heavier are left out."], "values": {"plasma_frequency_eV": 2.46, "rms_fermi_velocity_1e5_m_per_s": 4.85, "resistivity_times_mean_free_path_1e-16_ohm_m2": 44.9, "lowest_plasma_frequency_eV": 2.25, "highest_plasma_frequency_eV": 2.82, "resistivity_times_mean_free_path_along_best_axis_1e-16_ohm_m2": 35.2, "resistivity_times_mean_free_path_along_worst_axis_1e-16_ohm_m2": 52.1}, "structure": {"cell": {"a": 3.321, "c": 8.186}, "sites": [["W", "1a", 0, 0, 0], ["Mo", "1d", 0.5, 0.5, 0.5], ["Ge", "2g", 0, 0, 0.3384], ["Ge", "2h", 0.5, 0.5, 0.1625]], "relaxed_in": "r²SCAN", "starting_structure": "a guess, made by putting other elements into another crystal's structure, and relaxing or resizing it with learned potentials"}, "ground_state": {"method": "r²SCAN", "program": "dft", "energy_above_hull_meV_per_atom": 86, "magnetic_order": "none"}, "notes_on_the_results": {"notes": ["The plasma frequency is 2.25 eV in the ab plane and 2.82 along c, with a root mean square of 2.46. On their own k-mesh, these sums have 0.15 states per eV and atom at the Fermi level.", "The resistivity times λ is 52.1 × 10⁻¹⁶ Ω m² in the ab plane and 35.2 along c, with a harmonic mean of 44.9."]}, "run_times": {"this_property": ["r²SCAN single point with band energies, 4 runs (6 atoms, 486 k-points): from 12 s (bands at 92 k-points) to 21 s (bands at 320 k-points) on 4 vCPUs (AMD EPYC), summing to 65 s.", "r²SCAN single point with band energies (6 atoms, 486 k-points, bands at 528 k-points): 9 s on 16 vCPUs (AMD EPYC).", "BoltzTraP2, band interpolation and Boltzmann transport, 3 runs (6 atoms, 4 bands): from 6 s (216 irreducible k-points) to 8 s (92 irreducible k-points) on 4 vCPUs (AMD EPYC), summing to 21 s.", "Together these used 8.1 vCPU-minutes."]}}